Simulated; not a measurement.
{"material": "P4₁2₁2 Ti₅Si₄(100) on P-6m2 InSe(0001)", "family": "metals on semiconductors and insulators", "design": {"substrate": "InSe P-6m2", "film": "Ti5Si4", "fit": 1}, "method": "One abrupt interface between two stoichiometric slabs in vacuum, at 0 K, with the film strained to the substrate. Indices are on the axes of each space group's standard setting. Each crystal was relaxed beforehand in r²SCAN+rVV10 in VASP. The learned potential PET-MAD ranked its faces and endings, and with D3 chose the arrangement, and but for magnetic metals and some other magnets set the film's thinning and inner displacements and each slab's far face, which DFT holds as they are. r²SCAN+rVV10 in our DFT code (PAW, 480 eV, dipole correction) relaxed up to 6 Å on each side of the interface, and the same atoms of each slab alone, for up to three pairs of endings. The values are those of the pair with the highest work of separation less the cost of its two cuts, which is the potential's less what the bare slabs gain in DFT. Band edges are those of the unstrained bulk crystals in HSE06, plus any spin–orbit shift from r²SCAN in VASP, lined up by the atoms' potentials in each slab's middle, and followed to the interface along any field there.", "check_against_measurements": {"summary": "The barriers were compared with published measurements on 249 pairs, whatever face was measured and with a pair's two barriers related by its measured gap, and were 0.45 eV off for electrons and 0.53 for holes (root mean square), with the largest misses on wide gaps. Their differences between two substrates under one metal beat predicting none, though for electrons only narrowly without the gaps of over 5 eV, but those between two metals on one substrate didn't: they were 0.44 eV off against 0.38, though 70% of those measured at 0.2 eV or more had the right sign. The works were compared with those of 62 pairs, mostly from liquid drops on ceramics or glass and then raised by 28% (the median by which the solid metals' calculated surface energies exceed their liquids' measured surface tensions), and were 0.76 J/m² too high on average, most of all on nitrides, SiC and diamond, and their differences were worse than predicting none (1.04 against 0.54 J/m²). The dipole is unchecked. Where two metals' barriers were calculated to differ by 0.65 eV or more, the measured difference was typically a third of that, so a ranking of metals is the calculation's, and may not hold in real contacts. The 25 electron barriers that were calculated at 0.6 eV or less, with 1.5 eV or more for holes, were 0.5 eV too low on average. About a fifth of the library was added after this comparison: most of its magnets, ordered alloys and semimetals, every crystal of over 24 atoms, and those with Pr, Nd or a noble gas. Eleven electron barriers with those metals, seven of them Cr's, were then 0.77 eV off, or 0.43 without Cr on BN, which was 2.2 eV too low. Three more were stopped unfinished.", "properties": {"electron barrier": {"bar": "missed, with an error in a change of substrate of 0.63 eV, against a bar of 0.40 and 1.31 for predicting no change", "least_change_taken_as_resolved": "0.65 eV"}, "hole barrier": {"bar": "missed, with an error in a change of substrate of 0.80 eV, against a bar of 0.40 and 1.71 for predicting no change", "least_change_taken_as_resolved": "0.8 eV"}}, "failed": {"a barrier's change between two metals on one substrate": "an error of 0.44 eV, against a bar of 0.40 and 0.38 for predicting no change", "work of separation": "an error in a change of 1.04 J/m², against a bar of 0.45 and 0.54 for predicting no change"}}, "known_limit": "Against measurements of liquid metals on crystals with a gap, this method's works of separation did worse than predicting no change. They are those of ideal, clean faces, and can be many times the measured ones, above all on diamond, SiC and nitrides.", "warnings": ["Only those faces of Ti₅Si₄ that have small cells were tried, so it may have one of lower energy.", "Nothing tests how far the two crystals would react in time, or whether this interface could be grown. Other faces, endings or oxygen contents can give very different values."], "caution": "Some of these results are doubtful; see the notes after them.", "substrate": {"formula": "InSe", "space_group": "P-6m2", "lattice_lengths_A": [4.026, 4.026, 16.891], "face": "(0001)", "cells_in_the_ending": 1, "outer_planes_before_relaxing": "Se, In at 1.3 Å", "on_the_relaxed_bare_face": "each element's outermost atom lies at a depth of 0.0 Å for Se and 1.3 Å for In", "hse06_gap_eV": 1.1, "r2scan_rvv10_gap_without_spin_orbit_coupling_eV": 0.79, "spin_orbit_coupling_included": true, "bare_ionisation_energy_eV": 5.66, "bare_electron_affinity_eV": 4.56}, "film": {"formula": "Ti5Si4", "space_group": "P4_12_12", "lattice_lengths_A": [6.679, 6.679, 12.144], "face": "(100)", "cells_in_the_ending": 1, "outer_planes_before_relaxing": "Ti₂Si, Ti₂Si at 0.4 Å, Ti₃Si at 1.3 Å, Si₂ at 1.7 Å", "on_the_relaxed_bare_face": "each element's outermost atom lies at a depth of 0.0 Å for Si and 0.4 Å for Ti", "note": "The lattice lengths are the unstrained crystal's, and the bare levels the strained film's.", "bare_work_function_eV": 3.91}, "fit": "1 cell of Ti₅Si₄(100) on 6 of InSe(0001), with [010] along [1-100], in 84.2 Å² and 168 atoms; the film is strained by +4.4% and −0.5% in the plane and −1.1% along its normal", "values": {"electron_barrier_eV": 0.62, "hole_barrier_eV": 0.48, "work_of_separation_J_per_m2": 1.41, "shortest_distance_across_A": 2.45, "interface_dipole_eV": -1.27}, "standard_errors": {}, "definitions": {"electron_barrier_eV": "The substrate's conduction edge less the Fermi level.", "hole_barrier_eV": "The Fermi level less the substrate's valence edge.", "work_of_separation_J_per_m2": "The energy to part the interface into two relaxed slabs, with the film still strained.", "shortest_distance_across_A": "The shortest distance between an atom of the substrate and one of the film.", "interface_dipole_eV": "How far joining raises the film's levels against the substrate's, from where a common vacuum level puts them."}, "search": ["the learned potential PET-MAD, with D3's dispersion, relaxed 48 placings of 3 pairs of endings, and has a work of separation of 1.58 J/m² for this one", "InSe ends, before relaxing and in one cell of its face, in Se, In at 1.3 Å", "Ti₅Si₄ ends, before relaxing and in one cell of its face, in Ti₂Si, Ti₂Si at 0.4 Å, Ti₃Si at 1.3 Å, Si₂ at 1.7 Å", "Ti₅Si₄ is chiral, and the search may have laid it in either hand"], "other_endings": ["in the same DFT with Ti₅Si₄ ending in Si, Ti₂ at 0.3 Å, Ti₃Si at 1.3 Å, Si₂ at 1.7 Å (the cut goes through a plane of Ti₄Si, and leaves it partly filled, with Ti₂), which ranks 0.15 J/m² behind: electron barrier 0.71 eV, hole barrier 0.39 eV, dipole −1.03 eV and work of separation 1.12 J/m², with a bare work function of 4.24 eV for Ti₅Si₄ and Si–Se nearest across (its joined cell's furthest atom, of Se, moved 2.40 Å; less sure, for a rearranged joined cell and the start of a reaction or of mixing)", "in the same DFT with Ti₅Si₄ ending in Ti₃Si, Si₂ at 0.4 Å, TiSi₂ at 1.1 Å, Ti₂Si at 1.4 Å, which ranks 0.33 J/m² behind: electron barrier 0.57 eV, hole barrier 0.53 eV, dipole −1.28 eV and work of separation 1.07 J/m², with a bare work function of 3.85 eV for Ti₅Si₄ and Si–Se nearest across (its joined cell's furthest atom, of Se, moved 1.57 Å; less sure, for a rearranged joined cell)"], "bonding": "shortest distance across 2.45 Å (Ti–Se, the film's atom first); contacts within 1.17 times their covalent radii and 0.7 Å of both atoms' shortest: Ti–Se 14.2 per nm² at 2.45–2.71 Å, Si–In 1.2 per nm² at 2.80 Å", "structure": {"cell_A": [[0.0, 6.973, 0.0], [-12.078, 0.0, 0.0], [0.0, 0.0, 60.48]], "symbols": "Se In In Se Se In In Se Se In In Se Se In In Se Se In In Se Se In In Se Se In In Se Se In In Se Se In In Se Se In In Se Se In In Se Se In In Se Se In In Se Se In In Se Se In In Se Se In In Se Se In In Se Se In In Se Se In In Se Se In In Se Se In In Se Se In In Se Se In In Se Se In In Se Si Ti Ti Ti Si Si Si Si Ti Ti Ti Si Si Ti Ti Ti Ti Si Si Ti Ti Ti Si Si Si Si Ti Ti Ti Si Si Ti Ti Ti Ti Si Si Ti Ti Ti Si Si Si Si Ti Ti Ti Si Si Ti Ti Ti Ti Si Si Ti Ti Ti Si Si Si Si Ti Ti Ti Si Si Ti Ti Ti Ti Si", "substrate_atoms": 96, "positions_from_the_learned_potential_A": [[-8.05, 0.01, 7.92], [-8.05, 2.33, 9.19], [-8.05, 2.32, 11.98], [-8.05, 0.0, 13.25], [-6.04, 1.16, 16.37], [-8.05, 0.0, 17.64], [-8.05, 0.0, 20.43], [-6.04, 1.16, 21.7], [-8.05, 0.0, 24.82], [-8.05, 2.32, 26.09], [-8.05, 2.32, 28.87], [-8.05, 0.0, 30.14], [-6.04, 1.16, 33.26], [-8.06, 6.95, 34.65], [-8.48, 0.62, 37.52], [-5.91, 1.24, 38.39], [-10.06, 3.49, 7.92], [-10.06, 5.82, 9.19], [-10.06, 5.81, 11.98], [-10.06, 3.49, 13.25], [-8.05, 4.65, 16.37], [-10.06, 3.49, 17.64], [-10.06, 3.49, 20.43], [-8.05, 4.65, 21.7], [-10.06, 3.49, 24.82], [-10.06, 5.81, 26.09], [-10.06, 5.81, 28.87], [-10.06, 3.49, 30.14], [-8.05, 4.65, 33.26], [-10.07, 3.5, 34.57], [-9.64, 3.34, 37.37], [-9.25, 5.39, 39.22], [-4.02, 0.01, 7.92], [-4.02, 2.33, 9.19], [-4.03, 2.32, 11.98], [-4.03, 0.0, 13.25], [-2.01, 1.16, 16.37], [-4.03, 0.0, 17.64], [-4.03, 0.0, 20.43], [-2.01, 1.16, 21.7], [-4.03, 0.0, 24.82], [-4.03, 2.32, 26.09], [-4.03, 2.32, 28.87], [-4.03, 0.0, 30.14], [-2.01, 1.16, 33.26], [-4.04, 6.97, 34.54], [-3.93, 6.36, 37.3], [-2.4, 1.3, 38.43], [-6.03, 3.49, 7.92], [-6.03, 5.82, 9.19], [-6.04, 5.81, 11.98], [-6.04, 3.49, 13.25], [-4.03, 4.65, 16.37], [-6.04, 3.49, 17.64], [-6.04, 3.49, 20.43], [-4.03, 4.65, 21.7], [-6.04, 3.49, 24.82], [-6.04, 5.81, 26.09], [-6.04, 5.81, 28.87], [-6.04, 3.49, 30.14], [-4.03, 4.65, 33.26], [-6.0, 3.5, 34.49], [-6.76, 3.55, 37.18], [-5.62, 5.12, 39.14], [-12.07, 0.01, 7.92], [-12.07, 2.33, 9.19], [-12.08, 2.32, 11.98], [0.0, 0.0, 13.25], [-10.06, 1.16, 16.37], [0.0, 0.0, 17.64], [0.0, 0.0, 20.43], [-10.06, 1.16, 21.7], [0.0, 0.0, 24.82], [-12.08, 2.32, 26.09], [-12.08, 2.32, 28.87], [0.0, 0.0, 30.14], [-10.06, 1.16, 33.26], [-12.07, 0.01, 34.45], [-0.43, 6.77, 37.23], [-11.31, 0.91, 39.38], [-2.01, 3.49, 7.92], [-2.01, 5.82, 9.19], [-2.01, 5.81, 11.98], [-2.01, 3.49, 13.25], [0.0, 4.65, 16.37], [-2.01, 3.49, 17.64], [-2.01, 3.49, 20.43], [0.0, 4.65, 21.7], [-2.01, 3.49, 24.82], [-2.01, 5.81, 26.09], [-2.01, 5.81, 28.87], [-2.01, 3.49, 30.14], [0.0, 4.65, 33.26], [-2.01, 3.47, 34.57], [-2.66, 3.75, 37.27], [-0.14, 4.22, 38.18], [-9.7, 5.39, 52.55], [-3.12, 4.26, 52.56], [-4.27, 0.41, 52.14], [-10.52, 2.93, 52.4], [-11.26, 0.18, 52.33], [-5.5, 4.95, 52.15], [-6.64, 1.78, 51.65], [-0.73, 3.93, 51.71], [-1.56, 6.4, 51.48], [-8.01, 4.13, 51.14], [-8.96, 0.64, 51.34], [-2.52, 2.13, 51.31], [-3.77, 5.47, 50.51], [-0.05, 1.68, 50.43], [-10.98, 5.13, 50.2], [-4.91, 3.04, 50.22], [-6.11, 6.6, 50.27], [-9.81, 2.66, 50.0], [-8.52, 6.17, 49.36], [-2.99, 0.61, 49.35], [-1.88, 4.18, 49.26], [-7.55, 1.85, 49.15], [-6.78, 4.47, 48.93], [-0.57, 6.66, 48.97], [-11.54, 3.12, 48.38], [-5.3, 0.95, 48.29], [-4.53, 5.33, 48.09], [-10.18, 0.68, 48.03], [-9.11, 4.07, 47.98], [-3.57, 2.67, 47.93], [-2.27, 6.2, 47.3], [-6.0, 3.08, 47.03], [-7.16, 6.53, 47.01], [-1.13, 1.7, 47.01], [-12.02, 5.14, 46.98], [-8.32, 2.04, 46.71], [-9.62, 5.57, 46.06], [-3.06, 4.16, 46.02], [-4.13, 0.57, 45.98], [-10.57, 2.91, 45.88], [-11.35, 0.32, 45.71], [-5.48, 5.09, 45.65], [-6.6, 1.58, 45.07], [-0.74, 3.79, 45.04], [-1.51, 6.38, 44.86], [-7.92, 4.06, 44.72], [-9.04, 0.68, 44.68], [-2.46, 2.07, 44.65], [-3.78, 5.5, 43.98], [-0.05, 1.7, 43.72], [-10.94, 5.19, 43.76], [-4.93, 3.03, 43.71], [-6.09, 6.55, 43.68], [-9.81, 2.76, 43.43], [-8.5, 6.13, 42.77], [-2.97, 0.56, 42.73], [-1.91, 4.14, 42.72], [-7.54, 1.82, 42.59], [-6.77, 4.41, 42.36], [-0.55, 6.57, 42.44], [-11.58, 3.33, 41.77], [-5.24, 0.95, 41.74], [-4.48, 5.24, 41.47], [-10.24, 0.82, 41.71], [-9.1, 4.06, 41.34], [-3.64, 2.72, 41.34], [-2.14, 6.03, 40.76], [-6.1, 2.92, 40.36], [-7.18, 6.66, 40.48], [-1.19, 1.52, 40.75], [-11.72, 5.47, 40.3], [-8.49, 1.92, 40.18]], "relaxed_positions_A": [[-8.05, 0.01, 7.92], [-8.05, 2.33, 9.19], [-8.05, 2.32, 11.98], [-8.05, 0.0, 13.25], [-6.04, 1.16, 16.37], [-8.05, 0.0, 17.64], [-8.05, 0.0, 20.43], [-6.04, 1.16, 21.7], [-8.05, 0.0, 24.82], [-8.05, 2.32, 26.09], [-8.05, 2.32, 28.87], [-8.05, 0.0, 30.14], [-6.04, 1.16, 33.26], [-8.05, 6.95, 34.68], [-8.08, 0.73, 37.66], [-5.55, 1.72, 38.16], [-10.06, 3.49, 7.92], [-10.06, 5.82, 9.19], [-10.06, 5.81, 11.98], [-10.06, 3.49, 13.25], [-8.05, 4.65, 16.37], [-10.06, 3.49, 17.64], [-10.06, 3.49, 20.43], [-8.05, 4.65, 21.7], [-10.06, 3.49, 24.82], [-10.06, 5.81, 26.09], [-10.06, 5.81, 28.87], [-10.06, 3.49, 30.14], [-8.05, 4.65, 33.26], [-10.09, 3.51, 34.57], [-9.63, 3.29, 37.35], [-9.21, 5.28, 39.33], [-4.02, 0.01, 7.92], [-4.02, 2.33, 9.19], [-4.03, 2.32, 11.98], [-4.03, 0.0, 13.25], [-2.01, 1.16, 16.37], [-4.03, 0.0, 17.64], [-4.03, 0.0, 20.43], [-2.01, 1.16, 21.7], [-4.03, 0.0, 24.82], [-4.03, 2.32, 26.09], [-4.03, 2.32, 28.87], [-4.03, 0.0, 30.14], [-2.01, 1.16, 33.26], [-4.04, 6.97, 34.53], [-3.87, 6.23, 37.26], [-2.28, 1.17, 38.35], [-6.03, 3.49, 7.92], [-6.03, 5.82, 9.19], [-6.04, 5.81, 11.98], [-6.04, 3.49, 13.25], [-4.03, 4.65, 16.37], [-6.04, 3.49, 17.64], [-6.04, 3.49, 20.43], [-4.03, 4.65, 21.7], [-6.04, 3.49, 24.82], [-6.04, 5.81, 26.09], [-6.04, 5.81, 28.87], [-6.04, 3.49, 30.14], [-4.03, 4.65, 33.26], [-6.0, 3.51, 34.45], [-6.76, 3.85, 37.12], [-5.58, 5.33, 39.2], [-12.07, 0.01, 7.92], [-12.07, 2.33, 9.19], [-12.08, 2.32, 11.98], [0.0, 0.0, 13.25], [-10.06, 1.16, 16.37], [0.0, 0.0, 17.64], [0.0, 0.0, 20.43], [-10.06, 1.16, 21.7], [0.0, 0.0, 24.82], [-12.08, 2.32, 26.09], [-12.08, 2.32, 28.87], [0.0, 0.0, 30.14], [-10.06, 1.16, 33.26], [-12.06, 0.01, 34.42], [-0.23, 6.74, 37.21], [-11.21, 0.86, 39.44], [-2.01, 3.49, 7.92], [-2.01, 5.82, 9.19], [-2.01, 5.81, 11.98], [-2.01, 3.49, 13.25], [0.0, 4.65, 16.37], [-2.01, 3.49, 17.64], [-2.01, 3.49, 20.43], [0.0, 4.65, 21.7], [-2.01, 3.49, 24.82], [-2.01, 5.81, 26.09], [-2.01, 5.81, 28.87], [-2.01, 3.49, 30.14], [0.0, 4.65, 33.26], [-2.0, 3.46, 34.56], [-2.63, 3.62, 37.27], [-0.13, 4.22, 38.2], [-9.72, 5.36, 52.64], [-3.13, 4.23, 52.64], [-4.29, 0.38, 52.23], [-10.53, 2.91, 52.48], [-11.27, 0.15, 52.41], [-5.51, 4.93, 52.23], [-6.66, 1.75, 51.73], [-0.74, 3.91, 51.8], [-1.58, 6.37, 51.57], [-8.02, 4.1, 51.22], [-8.97, 0.61, 51.42], [-2.53, 2.1, 51.39], [-3.78, 5.45, 50.6], [-0.06, 1.66, 50.52], [-11.0, 5.1, 50.29], [-4.93, 3.01, 50.3], [-6.12, 6.58, 50.36], [-9.82, 2.64, 50.09], [-8.53, 6.14, 49.45], [-3.0, 0.58, 49.43], [-1.89, 4.16, 49.34], [-7.56, 1.83, 49.23], [-6.79, 4.45, 49.02], [-0.59, 6.64, 49.05], [-11.55, 3.09, 48.46], [-5.31, 0.93, 48.38], [-4.55, 5.3, 48.17], [-10.2, 0.66, 48.12], [-9.13, 4.05, 48.06], [-3.58, 2.64, 48.01], [-2.28, 6.18, 47.38], [-6.01, 3.06, 47.11], [-7.17, 6.51, 47.1], [-1.15, 1.68, 47.09], [-12.03, 5.12, 47.07], [-8.33, 2.01, 46.8], [-9.63, 5.54, 46.14], [-3.07, 4.13, 46.11], [-4.14, 0.55, 46.06], [-10.59, 2.88, 45.96], [-11.36, 0.29, 45.79], [-5.49, 5.07, 45.73], [-6.6, 1.56, 45.14], [-0.76, 3.75, 45.12], [-1.52, 6.36, 44.93], [-7.93, 4.05, 44.78], [-9.04, 0.65, 44.76], [-2.48, 2.05, 44.71], [-3.79, 5.47, 44.06], [-0.04, 1.67, 43.82], [-10.94, 5.15, 43.83], [-4.94, 3.01, 43.79], [-6.09, 6.53, 43.73], [-9.81, 2.74, 43.52], [-8.53, 6.07, 42.89], [-2.98, 0.53, 42.77], [-1.92, 4.09, 42.79], [-7.55, 1.78, 42.66], [-6.77, 4.38, 42.42], [-0.56, 6.53, 42.52], [-11.59, 3.27, 41.85], [-5.27, 0.97, 41.76], [-4.49, 5.21, 41.51], [-10.24, 0.8, 41.81], [-9.11, 3.99, 41.4], [-3.64, 2.7, 41.39], [-2.11, 5.96, 40.82], [-6.08, 2.98, 40.35], [-7.25, 6.52, 40.65], [-1.17, 1.42, 40.76], [-11.71, 5.43, 40.39], [-8.45, 1.8, 40.22]], "largest_force_eV_per_A": 0.052}, "notes_on_the_results": {"warnings": ["The joined cell has rearranged, moving an atom of Se in InSe by 1.8 Å, and another search could end elsewhere.", "The crystals have begun to react or mix, and the values include that. These atoms have lost at least half of their shortest bonds to their own crystal, and are bonded to the other: 1 Se of InSe (from In to Ti)."]}, "run_times": ["structure search with the learned potential PET-MAD and D3 (168 atoms): 418 s on 16 vCPUs (Intel Xeon).", "r²SCAN+rVV10 potentials and edges of a bulk crystal in our DFT code (8 atoms): 7 s on 16 vCPUs (AMD EPYC).", "HSE06 band edges of a bulk crystal in our DFT code (8 atoms): 10 s on 16 vCPUs (AMD EPYC).", "r²SCAN+rVV10 relaxation of a slab in our DFT code, 7 runs (72 to 168 atoms): 80 to 1,295 s each on 16 vCPUs (Intel Xeon).", "r²SCAN+rVV10 single point of a slab in our DFT code, 3 runs (168 atoms): 438 to 467 s each on 60 vCPUs (AMD EPYC).", "r²SCAN+rVV10 single point of a slab in our DFT code, 4 runs (72 to 96 atoms): 104 to 490 s each on 16 vCPUs (Intel Xeon)."]}